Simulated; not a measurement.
{"formula": "KAgCmTe3", "space_group": "Cmcm", "property": "magnetic ground state among collinear orders", "method": {"name": "r²SCAN+rVV10", "program": "dft", "known_error": "On compounds of Ce, Yb and the actinides in our tests, it told rightly whether a magnet has a net moment or is an antiferromagnet in 29 of 41, and gave moments to 30 of 43 that have no magnetic order."}, "notes": ["The moments are spins alone, and a site's is that within a sphere whose radius is about 0.4 of its atom's shortest bond.", "A label such as Te1 counts that element's sites, in the structure's order.", "The values with spin–orbit coupling rest on a further run, with no atom moved and the spins started along c. All the others leave it out.", "Nearly all the compounds of Cm from which the hull is built are copies of like elements' compounds, so a missing competing phase is likelier than usual."], "caution": "Some of these results are doubtful; see the notes after them.", "structure": {"cell": {"a": 4.388, "b": 15.249, "c": 11.621}, "sites": [["K", "4c", 0, 0.2469, 0.25], ["Ag", "4c", 0, 0.5405, 0.25], ["Cm", "4a", 0, 0, 0], ["Te", "4c", 0, 0.9268, 0.25], ["Te", "8f", 0, 0.3606, 0.5504]], "relaxed_in": "r²SCAN+rVV10", "starting_structure": "a guess, made by putting other elements into a structure that a learned potential had relaxed, and scaling its cell"}, "values": {"magnetic_order": "antiferromagnetic", "kind_of_order_is_decided_in_this_method": false, "net_moment_μB_per_formula_unit": 0.0, "site_moments_μB": {"Ag": [0.04, -0.04], "Cm": [6.8, -6.8], "Te1": [0.09, -0.09], "Te2": [0.11, -0.11]}, "with_spin_orbit": {"sizes_of_spin_moments_μB": {"Cm": 6.64}}, "without_it_on_the_same_k_points": {"sizes_of_spin_moments_μB": {"Cm": 6.81}}, "list_of_orders": [{"order": "parallel spins", "energy_meV_per_magnetic_atom": 0}, {"order": "spins opposed in none of the Cm–Cm pairs at 4.37 Å, half at 5.73 Å and none at 8.11 Å", "energy_meV_per_magnetic_atom": 6.7}, {"order": "the ground state's order (spins opposed in none of the Cm–Cm pairs at 4.37 Å, none at 5.73 Å and all at 8.11 Å)", "energy_meV_per_magnetic_atom": 7.3}, {"order": "spins opposed in none of the Cm–Cm pairs at 4.37 Å, half at 5.73 Å and all at 8.11 Å", "energy_meV_per_magnetic_atom": 9.6}, {"order": "spins opposed in all of the Cm–Cm pairs at 4.37 Å, none at 5.73 Å and half at 8.11 Å", "energy_meV_per_magnetic_atom": 11.7}]}, "ground_state": {"method": "r²SCAN+rVV10", "program": "dft", "energy_above_hull_meV_per_atom": 68}, "notes_on_the_results": {"notes": ["By their coarse meshes of k-points, the list's energies can be several meV off.", "The magnetic order is undecided, since the lowest states are too close to rank with confidence. One of them has a net moment of 6.3 μB per formula unit, and the values are for another. Spins are parallel out to 7.28 Å, and opposed in all of the Cm–Cm pairs at 7.93 Å and in none at 8.78 Å. The spins form alternating (010) layers, 7.6 Å apart.", "This is the lowest state found from nine collinear starts. The list's distances and energies, per Cm, are from rougher runs with fewer k-points, on the structure relaxed from parallel spins. With the two compared states relaxed and with the full k-points, this state lies 2.9 meV per Cm below parallel spins. The list leaves out further states, from +24 up.", "This order ends lower than in the list, after a relaxation that strains the crystal by up to 2.3% and shifts atoms by up to 0.09 Å.", "r²SCAN+rVV10 can choose the wrong magnetic order in a metal."]}}